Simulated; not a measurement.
{"formula": "RaCdOSe", "space_group": "P6_3mc", "property": "effective masses", "method": {"name": "r²SCAN+rVV10 without spin–orbit coupling or phonons, as the bare bands' conductivity masses, averaged over each edge's carriers at 300 K", "program": "The DFT code and BoltzTraP2 26.3.1", "known_error": "In our tests against HSE06 with spin–orbit coupling, r²SCAN's mean masses were 8% off for the electrons of 12 semiconductors and 13% off for the holes of nine, which were mostly too light."}, "notes": ["A carrier's mass is the harmonic mean over directions.", "The distance to the next band is the least at one k-point, among the states within 0.1 eV of the edge.", "Spin–orbit coupling on its heavy atoms can change the masses markedly.", "The remaining notes are on the crystal's structure and ground state.", "Nearly all the compounds of Ra from which the hull is built are copies of like elements' compounds, so a missing competing phase is likelier than usual.", "The gap of an oxide of Zn, Cd, In or tetravalent Sn in r²SCAN+rVV10 is often half the real one.", "With spin–orbit coupling a gap in r²SCAN+rVV10 is usually too narrow, so it needn't be nearer the real one than the gap without."], "caution": "Some of these results are doubtful; see the notes after them.", "structure": {"cell": {"a": 4.368, "c": 12.751}, "sites": [["Ra", "2b", "1/3", "2/3", 0], ["Cd", "2a", 0, 0, 0.2251], ["O", "2a", 0, 0, 0.0593], ["Se", "2b", "1/3", "2/3", 0.2997]], "relaxed_in": "r²SCAN+rVV10", "starting_structure": "a guess, made by putting other elements into another crystal's structure, with its cell estimated from like compounds, by learned potentials and a fit to DFT's volumes"}, "values": {"electron_mass_mₑ": 0.2, "electron_masses_by_direction_mₑ": {"in the ab plane": 0.17, "along c": 0.34}, "electron_density_of_states_mass_mₑ": 0.21, "effective_density_of_conduction_states_at_300_K_per_cm3": 2.4e+18, "conduction_bottom_at": "Γ", "distance_to_the_next_conduction_band_eV": 0.56, "hole_mass_mₑ": 2.9, "hole_masses_by_direction_mₑ": {"in the ab plane": 2.4, "along c": 4.8}, "hole_density_of_states_mass_mₑ": 9.2, "effective_density_of_valence_states_at_300_K_per_cm3": 7e+20, "valence_top_at": "H", "distance_to_the_next_valence_band_eV": 0.0}, "ground_state": {"method": "r²SCAN+rVV10", "program": "dft", "energy_above_hull_meV_per_atom": 0, "magnetic_order": "none"}, "notes_on_the_results": {"notes": ["Two bands meet at the valence top, to within 5 meV.", "HSE06 puts the valence top at Γ, so the holes' masses may differ from these."]}, "run_times": {"this_property": ["r²SCAN+rVV10 single point with band energies, 3 runs (8 atoms, 54 k-points): from 25 s (bands at 1 k-point) to 57 s (bands at 42 k-points) on 4 vCPUs (Intel Xeon), summing to 2.0 min.", "r²SCAN+rVV10 single point with band energies, 4 runs (8 atoms, 54 k-points): from 34 s (bands at 170 k-points) to 53 s (bands at 320 k-points) on 16 vCPUs (Intel Xeon), summing to 2.9 min.", "BoltzTraP2, band interpolation and Boltzmann transport (8 atoms, 7 bands, 367 irreducible k-points): 32 s on 4 vCPUs (AMD EPYC).", "Together these used 57 vCPU-minutes."]}}